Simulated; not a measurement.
{"series": "Mg at the Σ9 (114)[1-10] symmetric tilt boundary of fcc metals", "what_changes": "the host", "about": "These values are gathered from the members' own records, and the series may have further members that aren't given here. A pair of members is compared in the methods that have both. The methods disagree on it if two put it in opposite orders, each by more than any stated margin, and it's otherwise too close to tell if one is within that margin. Signs are counted likewise. A percentage is null where the mean size is within the margin. Agreement between methods doesn't show that they're right.", "quantities": [{"quantity": "segregation energy, in eV: the guest's lowest form at the boundary less its lowest in the bulk, so negative where it's bound", "methods_and_checks": ["r²SCAN relaxations, from a learned potential's search, with the other methods as single points on those structures, scaled to their own lattices. They're at 0 K, with one guest in a small periodic cell. In our tests on 14 cases in metals, twice the area moved the lowest segregation energy by 0.04 eV on average (6% of the mean size, and at most 0.20 eV), and the change in the work of separation by 0.05 eV on average (5% of the mean size, and at most 0.39 eV). Harder searches on other potentials found a form over 0.05 eV lower, in the bulk or at the boundary, in none of 40 random cases, and on the faces in 1 of 40. This sort missed its lab check, of segregation energies in metals. Differences between guests' enthalpies in one metal were off by 0.43 eV, or 139% of their measured size. The median of three of our higher-energy boundaries stood for a polycrystal. Ours is the lowest site's energy at 0 K, while a measurement is made hot, and averages over many sites."], "members": [{"member": "Cu", "r²SCAN": -0.5, "PBEsol": -0.51, "RPBE": -0.43}, {"member": "Rh", "r²SCAN": -0.66, "PBEsol": -0.7, "RPBE": -0.63}, {"member": "Ir", "r²SCAN": -0.73, "PBEsol": -0.79, "RPBE": -0.75}], "agreement": {"margin": 0.05, "all methods": {"on_each_member's_sign": {"agree": 3, "disagree": 0}, "on_each_pair's_order": {"agree": 3, "disagree": 0}}, "PBEsol against r²SCAN": {"on_each_member's_sign": {"agree": 3, "disagree": 0}, "on_each_pair's_order": {"agree": 3, "disagree": 0}, "mean_difference": -0.0367, "mean_absolute_difference_as_percent_of_the_mean_size": 5.8, "mean_absolute_difference_in_changes_between_members_as_percent_of_their_mean_size": 21.7}, "RPBE against r²SCAN": {"on_each_member's_sign": {"agree": 3, "disagree": 0}, "on_each_pair's_order": {"agree": 3, "disagree": 0}, "mean_difference": 0.0267, "mean_absolute_difference_as_percent_of_the_mean_size": 6.3, "mean_absolute_difference_in_changes_between_members_as_percent_of_their_mean_size": 39.1}}}, {"quantity": "change in the ideal work of separation, in eV for each guest, when the boundary is parted into two free faces, with the guest in its lowest form on or just under either face", "methods_and_checks": ["r²SCAN relaxations, from a learned potential's search, with the other methods as single points on those structures, scaled to their own lattices. They're at 0 K, with one guest in a small periodic cell. In our tests on 14 cases in metals, twice the area moved the lowest segregation energy by 0.04 eV on average (6% of the mean size, and at most 0.20 eV), and the change in the work of separation by 0.05 eV on average (5% of the mean size, and at most 0.39 eV). Harder searches on other potentials found a form over 0.05 eV lower, in the bulk or at the boundary, in none of 40 random cases, and on the faces in 1 of 40. This sort passed its lab check, of the sign of a guest's effect on cohesion in metals. Most of those measurements are loose, and the size of the change is unchecked."], "members": [{"member": "Cu", "r²SCAN": -0.29, "PBEsol": -0.32, "RPBE": -0.09}, {"member": "Rh", "note": "In r²SCAN, on the faces, the cell without the guest is magnetic, which may be an artefact. So its faces are metastable, and the value of a guest that disturbs them is unsure by up to about 0.5 eV.", "r²SCAN": -0.35, "PBEsol": -0.54, "RPBE": -0.2}, {"member": "Ir", "note": "The parted cell's thin grains or its second boundary changed as it relaxed. ", "r²SCAN": -0.7, "PBEsol": -0.9, "RPBE": -0.5}], "agreement": {"margin": 0.05, "all methods": {"on_each_member's_sign": {"agree": 3, "disagree": 0}, "on_each_pair's_order": {"agree": 3, "disagree": 0}}, "PBEsol against r²SCAN": {"on_each_member's_sign": {"agree": 3, "disagree": 0}, "on_each_pair's_order": {"agree": 3, "disagree": 0}, "mean_difference": -0.14, "mean_absolute_difference_as_percent_of_the_mean_size": 31.3, "mean_absolute_difference_in_changes_between_members_as_percent_of_their_mean_size": 41.5}, "RPBE against r²SCAN": {"on_each_member's_sign": {"agree": 3, "disagree": 0}, "on_each_pair's_order": {"agree": 3, "disagree": 0}, "mean_difference": 0.183, "mean_absolute_difference_as_percent_of_the_mean_size": 41.0, "mean_absolute_difference_in_changes_between_members_as_percent_of_their_mean_size": 12.2}}}]}